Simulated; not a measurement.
{"subject": "Diffusion of S along the coincidence interface of Cu(111) with Al-terminated wurtzite AlN(0001)", "series": ["Solutes and the host's own atoms diffusing along the coincidence interface of Cu(111) with Al-terminated wurtzite AlN(0001), in which the moving element changes", "Diffusion of S along interfaces of Cu (fcc), in which the liner or cap changes"], "method": "Plane-wave PAW r²SCAN in our DFT code, at a cutoff of 510 eV, with no spin–orbit coupling, zero-point energy, tunnelling or entropy. The periodic cell has 163 sites and one defect, 9.1 Å from its images. Its size is fixed, as are the atoms at its second interface, 14.5 Å away through the Cu and 10.3 Å on the other side. The perfect crystal's cell has 108 sites, and meshes that are about as dense. A learned potential proposed the defect's forms and the hops between them, some of several atoms at once, from 4.5 Å into the Cu, where heights are negative, to 1.0 Å beyond the interface. The guest wasn't tried on the sites of the AlN or inside that, where it may lie lower. An optimiser of ours then relaxed on r²SCAN's forces the forms that might be lowest, and the forms and saddles of the lowest routes, aiming at 0.03 eV/Å, on 6 k-points and with a Gaussian smearing of 0.25 eV. Those runs had no spin. It passed by those of the host's hops that the potential, corrected by the case's DFT results, put about 0.3 eV or more under their route's top. Hops in which atoms pass from site to site in a ring round the cell were left out. Each relaxed hop was traced from end to end, in steps that move no atom by more than about 1 Å, so a short one may have no points but its ends and its top. No frequencies were calculated. Each energy is a single point on 34 k-points, with a search for lower electronic states, extrapolated from a smearing of 0.15 eV. There the program solves a few k-points and interpolates to the rest, and the search's trials take a coarser mesh. The other methods are such single points on r²SCAN's deciding structures, on 34 k-points, scaled to their own volume of Cu: PBEsol (480 eV, lengths × 0.9964) and RPBE (480 eV, lengths × 1.0269). Lengths, charges and moments are r²SCAN's. A route is a chain of hops that carries S on without end, at least partly along the named direction, and its migration barrier is its highest point over that defect's lowest form. A guest and its vacancy or extra atom travel together, within about half the cell's width, so routes on which they part are left out. Each activation energy counts from the lowest state in its own cell, so where the interface binds the mover it can have a higher one than the crystal and still carry more. An activation energy adds the cost of forming that defect from the lowest state of S in the same cell, with the host's atoms taken from or given to the perfect crystal.", "known_errors": "In random cases without a gap, a second search, twice as hard and on another potential, changed the easiest direction's value by 0.03 eV on average (2% of the mean value), and by over 0.1 eV in 4 of 32, and the other direction's by 0.02 eV on average (1% of the mean value), and by over 0.1 eV in 3 of 32. In tests, mostly of metals' grain boundaries, a new search in a cell of about twice the area changed the easiest direction's value by 0.15 eV on average (8% of the mean value), and by over 0.1 eV in 7 of 12, and the other direction's by 0.13 eV on average (6% of the mean value), and by over 0.1 eV in 3 of 11. One ordered boundary or interface at 0 K isn't a real one, which is more disordered and has many routes.", "lab_check": "This sort missed its lab check, of activation energies along wires' interfaces. Differences between liners or caps were off by 0.39 eV, or 128% of their measured size. Real liners and caps are often amorphous, and ours are crystals.", "clean_interface": {"method": "r²SCAN", "surface_cells_of_wire_and_partner": [13, 9], "angle_between_their_shortest_lattice_vectors_deg": 13.9, "wire_strain_percent": 0, "partner_principal_strains_percent": [-2.2, -2.2], "wire_thickness_A": 14.5, "partner_thickness_A": 10.4, "wire_atoms_in_a_full_layer": 13, "wire_atoms_added_at_the_interface": 0, "wires_outer_layers": [{"atoms": 13, "spacing_from_the_partners_first_layer_A": 2.35}], "pairs_across_the_interface": {"Cu-Al": {"shortest_A": 2.49, "within_3.04_A": {"pairs_per_nm2": 26.4, "mean_A": 2.69}}, "Cu-N": {"shortest_A": 2.97}}, "work_of_separation_J_m2": 3.15, "work_of_parting_one_layer_within_the_wire_J_m2": 2.78, "found_by": "learned potentials' searches over translations and the number of the wire's atoms, with the lowest forms relaxed in r²SCAN. The orientation and termination were chosen, and the interface was kept sharp."}, "doubts": ["Some of these results are doubtful; see the notes after them."], "in_the_perfect_crystal": [{"defect": "S on a site", "searched": {"PET-MAD": {"starts": 5, "forms": 1}, "r²SCAN": {"forms": 1}}, "forms": [{"form": "A", "S": {"neighbours_A": {"Cu": [2.55, 2.55, 2.55, 2.56, 2.56, 2.56, 2.56, 2.56, 2.57, 2.57, 2.57, 2.57]}, "next_atom_beyond_those_A": 3.59, "Voronoi_volume_A3": 11.9, "from_the_nearest_Cu_site_A": 0.01, "Bader_charge_e": -0.75}, "over_the_lowest_form_eV": {"r²SCAN": 0.0}}], "lowest_form_over_the_lowest_state_of_S_here_eV": {"r²SCAN": 0.0, "PBEsol": 0.0, "RPBE": 0.0}}, {"defect": "S in place of Cu, with one Cu vacancy", "searched": {"PET-MAD": {"starts": 20, "forms": 5, "paths": 9}, "r²SCAN": {"forms": 1, "paths": 2}}, "forms": [{"form": "A", "S": {"neighbours_A": {"Cu": [2.4, 2.4, 2.41, 2.41, 2.55, 2.58, 2.7, 2.71, 2.72, 2.72, 2.81]}, "next_atom_beyond_those_A": 3.39, "Voronoi_volume_A3": 13.1, "from_the_nearest_Cu_site_A": 0.29, "Bader_charge_e": -0.74}, "emptiest_Cu_site_before_it_was_emptied": {"neighbours_A": {"Cu": [2.53, 2.53, 2.53, 2.53, 2.53, 2.53, 2.53, 2.53, 2.53, 2.53, 2.53, 2.53]}, "next_atom_beyond_those_A": 3.58, "Voronoi_volume_A3": 11.4}, "nearest_atom_to_that_site_now_A": 2.24, "S_to_that_A": 2.24, "over_the_lowest_form_eV": {"r²SCAN": 0.0}}], "lowest_form_over_the_lowest_state_of_S_here_eV": {"r²SCAN": 0.73, "PBEsol": 0.87, "RPBE": 0.64}, "main_hops": [{"hop": 1, "between_forms": ["A", "A"], "atoms_that_move_A": [["S", 1.96]], "S_at_the_top": {"neighbours_A": {"Cu": [2.25, 2.26, 2.29, 2.29]}, "next_atom_beyond_those_A": 2.73, "Voronoi_volume_A3": 14.4, "Bader_charge_e": -0.71}, "top_over_its_two_ends_eV": {"r²SCAN": [0.2, 0.2]}, "top_over_the_lowest_form_eV": {"r²SCAN": 0.2}}, {"hop": 2, "between_forms": ["A", "A"], "atoms_that_move_A": [["Cu", 2.5]], "Cu_at_the_top": {"neighbours_A": {"S": [2.25], "Cu": [2.34, 2.36, 2.36, 2.74, 2.75, 2.75, 2.76]}, "next_atom_beyond_those_A": 3.29, "Voronoi_volume_A3": 14.5, "Bader_charge_e": 0.2}, "top_over_its_two_ends_eV": {"r²SCAN": [0.74, 0.74]}, "top_over_the_lowest_form_eV": {"r²SCAN": 0.74}}], "lowest_route_in_any_direction": {"hops_in_a_repeat": 4, "repeat_A": 2.53, "highest_hop": 2, "migration_barrier_eV": {"r²SCAN": 0.74, "PBEsol": 0.74, "RPBE": 0.64}}}, {"defect": "S as an interstitial, or on a site beside an interstitial Cu atom", "not_calculated": "The learned potential put this defect's forms, and any routes that it found, over 1 eV above another's."}], "at_the_interface": [{"defect": "S on a site", "searched": {"PET-MAD": {"starts": 26, "forms": 10}, "r²SCAN": {"forms": 1}}, "forms": [{"form": "A", "S": {"height_A": -0.99, "neighbours_A": {"Al": [2.32], "Cu": [2.53, 2.56, 2.56, 2.57, 2.58, 2.6, 2.75, 2.76, 2.77]}, "next_atom_beyond_those_A": 3.33, "Voronoi_volume_A3": 13.5, "from_the_nearest_Cu_site_A": 0.3}, "over_the_lowest_form_eV": {"r²SCAN": 0.0}}], "lowest_form_over_the_lowest_state_of_S_here_eV": {"r²SCAN": 0.0, "PBEsol": 0.0, "RPBE": 0.0}}, {"defect": "S in place of Cu, with one Cu vacancy", "searched": {"PET-MAD": {"starts": 240, "forms": 211, "paths": 228}, "r²SCAN": {"forms": 16, "paths": 13, "further_tops_looked_at": 9}}, "forms": [{"form": "A", "S": {"height_A": -1.09, "neighbours_A": {"Al": [2.35], "Cu": [2.4, 2.43, 2.57, 2.57, 2.66, 2.67, 2.68, 2.73]}, "next_atom_beyond_those_A": 3.35, "Voronoi_volume_A3": 13.9, "from_the_nearest_Cu_site_A": 0.25, "Bader_charge_e": -1.07}, "emptiest_Cu_site_before_it_was_emptied": {"height_A": -3.31, "neighbours_A": {"Cu": [2.49, 2.5, 2.5, 2.51, 2.52, 2.53, 2.53, 2.53, 2.54, 2.54, 2.54, 2.55]}, "next_atom_beyond_those_A": 3.53, "Voronoi_volume_A3": 11.4}, "nearest_atom_to_that_site_now_A": 2.45, "S_to_that_A": 2.59, "over_the_lowest_form_eV": {"r²SCAN": 0.0}}, {"form": "B", "S": {"height_A": -1.05, "neighbours_A": {"Al": [2.34], "Cu": [2.44, 2.5, 2.54, 2.59, 2.64, 2.7, 2.71, 2.77]}, "next_atom_beyond_those_A": 3.33, "Voronoi_volume_A3": 14.6, "from_the_nearest_Cu_site_A": 0.27, "Bader_charge_e": -1.08}, "emptiest_Cu_site_before_it_was_emptied": {"height_A": -1.22, "neighbours_A": {"Cu": [2.52, 2.52, 2.52, 2.52, 2.52, 2.52, 2.53, 2.54, 2.55], "Al": [2.55]}, "next_atom_beyond_those_A": 3.25, "Voronoi_volume_A3": 12.7}, "nearest_atom_to_that_site_now_A": 2.43, "S_to_that_A": 2.46, "over_the_lowest_form_eV": {"r²SCAN": 0.1}}, {"form": "C", "S": {"height_A": -1.06, "neighbours_A": {"Al": [2.34], "Cu": [2.48, 2.49, 2.51, 2.56, 2.6, 2.61, 2.66, 2.84]}, "next_atom_beyond_those_A": 3.25, "Voronoi_volume_A3": 14.2, "from_the_nearest_Cu_site_A": 0.54}, "emptiest_Cu_site_before_it_was_emptied": {"height_A": -1.14, "neighbours_A": {"Cu": [2.51, 2.52, 2.54, 2.54, 2.54, 2.55, 2.56, 2.58, 2.58], "Al": [2.72, 2.85]}, "next_atom_beyond_those_A": 3.21, "Voronoi_volume_A3": 12.8}, "nearest_atom_to_that_site_now_A": 2.1, "S_to_that_A": 2.81, "over_the_lowest_form_eV": {"r²SCAN": 0.44}}, {"form": "D", "S": {"height_A": -1.04, "neighbours_A": {"Cu": [2.25, 2.48, 2.48, 2.61, 2.69], "Al": [2.34]}, "next_atom_beyond_those_A": 3.14, "Voronoi_volume_A3": 15.8, "from_the_nearest_Cu_site_A": 0.91, "Bader_charge_e": -1.06}, "emptiest_Cu_site_before_it_was_emptied": {"height_A": -1.14, "neighbours_A": {"Cu": [2.51, 2.52, 2.54, 2.54, 2.54, 2.55, 2.56, 2.58, 2.58], "Al": [2.72, 2.85]}, "next_atom_beyond_those_A": 3.21, "Voronoi_volume_A3": 12.8}, "nearest_atom_to_that_site_now_A": 1.78, "S_to_that_A": 1.78, "over_the_lowest_form_eV": {"r²SCAN": 0.52}}, {"form": "E", "S": {"height_A": -1.04, "neighbours_A": {"Cu": [2.3, 2.32, 2.44, 2.57, 2.64, 2.88], "Al": [2.34]}, "next_atom_beyond_those_A": 3.0, "Voronoi_volume_A3": 14.6, "from_the_nearest_Cu_site_A": 0.97, "Bader_charge_e": -1.07}, "emptiest_Cu_site_before_it_was_emptied": {"height_A": -1.22, "neighbours_A": {"Cu": [2.52, 2.52, 2.52, 2.52, 2.52, 2.52, 2.53, 2.54, 2.55], "Al": [2.55]}, "next_atom_beyond_those_A": 3.25, "Voronoi_volume_A3": 12.7}, "nearest_atom_to_that_site_now_A": 1.99, "S_to_that_A": 2.68, "over_the_lowest_form_eV": {"r²SCAN": 0.66}}, {"form": "F", "S": {"height_A": -1.07, "neighbours_A": {"Cu": [2.26, 2.26, 2.52, 2.57, 2.59, 2.59], "Al": [2.37]}, "next_atom_beyond_those_A": 3.07, "Voronoi_volume_A3": 13.5, "from_the_nearest_Cu_site_A": 1.03}, "emptiest_Cu_site_before_it_was_emptied": {"height_A": -3.27, "neighbours_A": {"Cu": [2.51, 2.51, 2.52, 2.52, 2.52, 2.52, 2.53, 2.53, 2.53, 2.53, 2.58, 2.58]}, "next_atom_beyond_those_A": 3.56, "Voronoi_volume_A3": 11.5}, "nearest_atom_to_that_site_now_A": 2.21, "S_to_that_A": 2.89, "over_the_lowest_form_eV": {"r²SCAN": 0.77}}], "lowest_form_over_the_lowest_state_of_S_here_eV": {"r²SCAN": 0.68, "PBEsol": 0.77, "RPBE": 0.64}, "main_hops": [{"hop": 1, "between_forms": ["C", "E"], "atoms_that_move_A": [["S", 2.79]], "S_at_the_top": {"height_A": -0.87, "neighbours_A": {"Cu": [2.25, 2.37, 2.42], "Al": [2.34]}, "next_atom_beyond_those_A": 2.88, "Voronoi_volume_A3": 15.8, "Bader_charge_e": -1.11}, "top_over_its_two_ends_eV": {"r²SCAN": [0.52, 0.3]}, "top_over_the_lowest_form_eV": {"r²SCAN": 0.96}}, {"hop": 2, "between_forms": ["one that isn't listed", "F"], "atoms_that_move_A": [["Cu", 2.51]], "Cu_at_the_top": {"height_A": -2.16, "neighbours_A": {"S": [2.29], "Cu": [2.33, 2.35, 2.44, 2.48, 2.52, 2.58]}, "next_atom_beyond_those_A": 2.98, "Voronoi_volume_A3": 14.2, "Bader_charge_e": 0.15}, "top_over_the_lowest_form_eV": {"r²SCAN": 1.18}}, {"hop": 3, "between_forms": ["D", "E"], "atoms_that_move_A": [["Cu", 2.92]], "Cu_at_the_top": {"height_A": -1.17, "neighbours_A": {"S": [2.26], "Cu": [2.28, 2.42, 2.55, 2.75], "Al": [2.74]}, "next_atom_beyond_those_A": 2.94, "Voronoi_volume_A3": 15.6, "Bader_charge_e": -0.15}, "top_over_its_two_ends_eV": {"r²SCAN": [0.7, 0.56]}, "top_over_the_lowest_form_eV": {"r²SCAN": 1.22}}, {"hop": 4, "between_forms": ["D", "F"], "atoms_that_move_A": [["Cu", 2.47]], "Cu_at_the_top": {"height_A": -2.18, "neighbours_A": {"S": [2.32], "Cu": [2.32, 2.35, 2.44, 2.5, 2.55, 2.71]}, "next_atom_beyond_those_A": 2.97, "Voronoi_volume_A3": 14.3}, "top_over_its_two_ends_eV": {"r²SCAN": [0.72, 0.47]}, "top_over_the_lowest_form_eV": {"r²SCAN": 1.24}}], "lowest_route_along_[-101]": {"hops_in_a_repeat": 18, "repeat_A": {"[-101]": 6.32, "[1-21]": 6.57}, "highest_hop": 4, "migration_barrier_eV": {"r²SCAN": 1.24, "PBEsol": 1.27, "RPBE": 1.04}}, "lowest_route_along_[1-21]": {"hops_in_a_repeat": 18, "repeat_A": {"[-101]": 6.32, "[1-21]": 6.57}, "highest_hop": 4, "migration_barrier_eV": {"r²SCAN": 1.24, "PBEsol": 1.27, "RPBE": 1.04}}}, {"defect": "S as an interstitial, or on a site beside an interstitial Cu atom", "searched": {"PET-MAD": {"starts": 197, "forms": 40, "paths": 249}, "r²SCAN": {"forms": 4, "paths": 4, "further_tops_looked_at": 26}}, "forms": [{"form": "A", "S": {"height_A": -0.32, "neighbours_A": {"Cu": [2.1, 2.12, 2.12], "Al": [2.38, 2.38, 2.48]}, "next_atom_beyond_those_A": 2.82, "Voronoi_volume_A3": 11.4, "from_the_nearest_Cu_site_A": 1.45, "Bader_charge_e": -1.34}, "over_the_lowest_form_eV": {"r²SCAN": 0.0}}, {"form": "B", "S": {"height_A": -0.64, "neighbours_A": {"Cu": [2.08, 2.12, 2.24, 2.36], "Al": [2.22]}, "next_atom_beyond_those_A": 2.77, "Voronoi_volume_A3": 12.3, "from_the_nearest_Cu_site_A": 1.22, "Bader_charge_e": -1.03}, "host_atoms_well_off_their_sites": 1, "over_the_lowest_form_eV": {"r²SCAN": 0.18}}, {"form": "C", "S": {"height_A": -0.53, "neighbours_A": {"Cu": [2.08, 2.08, 2.08], "Al": [2.18]}, "next_atom_beyond_those_A": 2.95, "Voronoi_volume_A3": 12.6, "from_the_nearest_Cu_site_A": 1.58, "Bader_charge_e": -0.97}, "over_the_lowest_form_eV": {"r²SCAN": 0.2}}], "lowest_form_over_the_lowest_state_of_S_here_eV": {"r²SCAN": 1.47, "PBEsol": 1.49, "RPBE": 1.11}, "main_hops": [{"hop": 1, "between_forms": ["B", "one that isn't listed"], "atoms_that_move_A": [["S", 1.72], ["Cu", 1.0], ["Cu", 0.84]], "S_at_the_top": {"height_A": -0.5, "neighbours_A": {"Cu": [2.08, 2.09, 2.17], "Al": [2.22]}, "next_atom_beyond_those_A": 2.64, "Voronoi_volume_A3": 12.2, "Bader_charge_e": -1.06}, "top_over_the_lowest_form_eV": {"r²SCAN": 0.46}}, {"hop": 2, "between_forms": ["A", "A"], "atoms_that_move_A": [["S", 2.85]], "S_at_the_top": {"height_A": -0.45, "neighbours_A": {"Cu": [2.03, 2.13, 2.18], "Al": [2.21]}, "next_atom_beyond_those_A": 2.69, "Voronoi_volume_A3": 12.5, "Bader_charge_e": -1.03}, "top_over_its_two_ends_eV": {"r²SCAN": [0.5, 0.5]}, "top_over_the_lowest_form_eV": {"r²SCAN": 0.5}}, {"hop": 3, "between_forms": ["C", "B"], "atoms_that_move_A": [["S", 3.22], ["Cu", 0.85]], "S_at_the_top": {"height_A": -0.46, "neighbours_A": {"Cu": [2.07, 2.09, 2.31, 2.33], "Al": [2.23]}, "next_atom_beyond_those_A": 2.86, "Voronoi_volume_A3": 11.8, "Bader_charge_e": -1.11}, "top_over_its_two_ends_eV": {"r²SCAN": [0.34, 0.36]}, "top_over_the_lowest_form_eV": {"r²SCAN": 0.53}}], "lowest_route_along_[-101]": {"hops_in_a_repeat": 7, "repeat_A": {"[-101]": 2.53, "[1-21]": 8.76}, "highest_hop": 3, "migration_barrier_eV": {"r²SCAN": 0.53, "PBEsol": 0.58, "RPBE": 0.46}}, "lowest_route_along_[1-21]": {"hops_in_a_repeat": 7, "repeat_A": {"[-101]": 2.53, "[1-21]": 8.76}, "highest_hop": 3, "migration_barrier_eV": {"r²SCAN": 0.53, "PBEsol": 0.58, "RPBE": 0.46}}}], "result": {"in the perfect crystal": {"carried_in_r²SCAN_by": "S in place of Cu, with one Cu vacancy", "activation_energy_eV": {"r²SCAN": 1.47, "PBEsol": 1.61, "RPBE": 1.28}}, "along [-101]": {"carried_in_r²SCAN_by": "S in place of Cu, with one Cu vacancy", "activation_energy_eV": {"r²SCAN": 1.92, "PBEsol": 2.04, "RPBE": 1.57}}, "along [1-21]": {"carried_in_r²SCAN_by": "S in place of Cu, with one Cu vacancy", "activation_energy_eV": {"r²SCAN": 1.92, "PBEsol": 2.04, "RPBE": 1.57}}, "segregation_energy_eV_negative_if_bound": {"r²SCAN": -1.37, "PBEsol": -1.11, "RPBE": -1.22}, "easiest_top_over_the_lowest_state_in_the_perfect_crystal_eV": {"r²SCAN": 0.55, "PBEsol": 0.93, "RPBE": 0.35}, "easiest_direction_less_the_perfect_crystal_eV": {"r²SCAN": 0.45, "PBEsol": 0.43, "RPBE": 0.29}, "agreement": "The methods agree on the sign. In r²SCAN, PBEsol and RPBE the activation energy is higher along the interface. They span 0.16 eV, or 36% of the largest.", "with_the_segregation_energy_counted": {"about": "That difference plus the segregation energy is the change in the activation energy of the flux of S, while it's dilute and in equilibrium with the perfect crystal. A strongly bound one soon fills its sites, and then gains less.", "easiest_direction_less_the_perfect_crystal_eV": {"r²SCAN": -0.93, "PBEsol": -0.69, "RPBE": -0.93}, "agreement": "The methods agree on the sign. In r²SCAN, PBEsol and RPBE that flux has a lower activation energy along the interface. They span 0.24 eV, or 26% of the largest."}, "second_code": "On the same structures and the relaxations' k-points, r²SCAN gives the easiest route a migration barrier of 1.25 eV in our DFT code and 1.24 eV in VASP, 1% apart.", "log10_rates": {"about": "The common logarithm of (kT/h) exp(−E/kT), per second, with that activation energy as E. The prefactor is assumed, and entropies and correlation are left out, so it may be off by a few powers of ten.", "at_100_C": {"easiest direction": {"r²SCAN": -13.0, "PBEsol": -14.7, "RPBE": -8.3, "spread": 6.4}, "perfect crystal": {"r²SCAN": -7.0, "PBEsol": -8.9, "RPBE": -4.4, "spread": 4.5}}, "at_400_C": {"easiest direction": {"r²SCAN": -1.2, "PBEsol": -2.1, "RPBE": 1.4, "spread": 3.5}, "perfect crystal": {"r²SCAN": 2.1, "PBEsol": 1.1, "RPBE": 3.6, "spread": 2.5}}}}, "structures": {"of": "S in place of Cu, with one Cu vacancy, at the interface, relaxed in r²SCAN", "cell_A": [[8.849, 2.1896, 0.0], [-6.3207, 6.5687, 0.0], [0.0, 0.0, 24.834]], "interface_at_z_A": 12.42, "symbols": "Al Al Al Al Al Al Al Al Al N N N N N N N N N Cu Cu Cu Cu Cu Cu Cu Cu Cu Cu Cu Cu Cu Al Al Al Al Al Al Al Al Al N N N N N N N N N Al Al Al Al Al Al Al Al Al N N N N N N N N N Al Al Al Al Al Al Al Al Al N N N N N N N N N Cu Cu Cu Cu Cu Cu Cu Cu Cu Cu Cu Cu Cu Cu Cu Cu Cu Cu Cu Cu Cu Cu Cu Cu Cu Cu Cu Cu Cu Cu Cu Cu Cu Cu Cu Cu Cu Cu Cu Cu Cu Cu Cu Cu Cu Cu Cu Cu Cu Cu Cu Cu Cu Cu Cu Cu Cu Cu Cu Cu Cu Cu Cu Cu Cu Cu Cu Cu Cu Cu Cu Cu Cu Cu Cu Cu S", "lowest_form_A": [[5.48, 3.16, 21.19], [3.37, 5.35, 21.19], [2.53, 2.42, 21.19], [1.27, 7.54, 21.16], [0.42, 4.62, 21.19], [-0.42, 1.7, 21.16], [-1.68, 6.8, 21.19], [-2.52, 3.89, 21.19], [-4.64, 6.07, 21.16], [-0.42, 8.02, 21.77], [3.8, 3.64, 21.85], [-3.37, 7.29, 21.77], [1.68, 5.84, 21.77], [0.85, 2.91, 21.77], [2.53, 8.75, 21.7], [-1.26, 5.1, 21.88], [-2.1, 2.18, 21.77], [4.64, 6.56, 21.77], [5.02, 4.36, 23.67], [3.93, 6.62, 23.66], [2.53, 8.75, 23.65], [-1.42, 2.16, 23.68], [-2.51, 4.45, 23.75], [-3.72, 6.71, 23.68], [1.15, 2.27, 23.66], [-0.07, 4.35, 23.75], [-1.2, 6.51, 23.75], [3.81, 2.22, 23.67], [2.56, 4.34, 23.67], [1.36, 6.43, 23.68], [6.31, 2.04, 23.66], [-0.44, 8.0, 13.59], [3.79, 3.64, 13.56], [2.98, 0.74, 13.58], [1.69, 5.79, 13.59], [0.84, 2.92, 13.58], [2.53, 8.74, 13.68], [-1.27, 5.1, 13.59], [6.71, 4.37, 13.58], [-4.19, 4.36, 13.58], [5.47, 3.14, 14.25], [3.38, 5.35, 14.24], [2.52, 2.43, 14.24], [1.26, 7.51, 14.22], [0.41, 4.61, 14.26], [-0.44, 1.69, 14.22], [-1.68, 6.79, 14.26], [-2.52, 3.88, 14.26], [-4.62, 6.08, 14.22], [5.48, 3.15, 16.15], [3.37, 5.34, 16.14], [2.53, 2.42, 16.14], [1.26, 7.52, 16.14], [0.42, 4.61, 16.16], [-0.43, 1.7, 16.14], [-1.68, 6.8, 16.16], [-2.53, 3.88, 16.16], [-4.62, 6.07, 16.14], [-0.42, 8.02, 16.76], [3.79, 3.64, 16.76], [-3.37, 7.29, 16.76], [1.69, 5.82, 16.76], [0.84, 2.91, 16.76], [2.53, 8.75, 16.73], [-1.26, 5.1, 16.77], [6.74, 4.37, 16.76], [4.64, 6.56, 16.76], [-0.42, 8.02, 18.67], [3.79, 3.64, 18.66], [-3.37, 7.29, 18.66], [1.69, 5.83, 18.66], [0.85, 2.91, 18.67], [2.53, 8.75, 18.65], [-1.26, 5.1, 18.67], [6.74, 4.37, 18.66], [4.64, 6.56, 18.67], [5.48, 3.16, 19.28], [3.37, 5.34, 19.28], [2.54, 2.43, 19.28], [1.26, 7.53, 19.26], [0.42, 4.61, 19.28], [-0.42, 1.7, 19.26], [-1.68, 6.8, 19.28], [-2.52, 3.89, 19.28], [-4.63, 6.07, 19.26], [6.31, 3.6, 0.89], [5.08, 5.82, 0.9], [-5.04, 5.85, 0.86], [-0.02, 1.45, 0.86], [-1.27, 3.62, 0.94], [-2.54, 5.85, 0.94], [2.5, 1.49, 0.89], [1.27, 3.66, 0.9], [0.03, 5.84, 0.94], [5.04, 1.44, 0.9], [3.8, 3.64, 0.91], [2.58, 5.84, 0.89], [1.28, 8.0, 0.86], [7.59, 2.91, 2.96], [-2.52, 2.9, 2.98], [-3.8, 5.1, 2.98], [1.26, 0.72, 2.96], [0.01, 2.91, 2.97], [-1.26, 5.1, 2.98], [-2.53, 7.3, 2.98], [2.53, 2.92, 2.98], [1.28, 5.11, 2.98], [0.01, 7.3, 2.98], [5.06, 2.91, 2.98], [3.8, 5.1, 2.98], [2.53, 7.3, 2.97], [-2.53, 4.37, 5.03], [-3.79, 6.56, 5.04], [1.27, 2.18, 5.04], [0.0, 4.37, 5.04], [-1.26, 6.56, 5.04], [3.79, 2.18, 5.04], [2.54, 4.38, 5.04], [1.27, 6.56, 5.05], [6.33, 2.18, 5.03], [5.07, 4.36, 5.04], [3.79, 6.56, 5.04], [2.53, 8.75, 5.04], [-1.26, 2.18, 5.03], [-1.26, 3.65, 7.1], [-2.52, 5.83, 7.1], [2.52, 1.45, 7.1], [1.27, 3.66, 7.09], [0.0, 5.83, 7.12], [5.06, 1.45, 7.09], [3.8, 3.65, 7.09], [2.53, 5.85, 7.13], [1.28, 8.01, 7.13], [6.34, 3.63, 7.1], [5.05, 5.83, 7.1], [-5.07, 5.82, 7.12], [0.01, 1.45, 7.1], [0.01, 2.94, 9.14], [-1.25, 5.11, 9.2], [-2.54, 7.3, 9.15], [2.55, 2.93, 9.15], [1.29, 5.13, 9.16], [-0.03, 7.29, 9.14], [5.05, 2.92, 9.15], [3.79, 5.11, 9.14], [7.59, 2.91, 9.14], [-2.53, 2.92, 9.15], [-3.77, 5.08, 9.13], [1.26, 0.71, 9.14], [1.29, 2.21, 11.18], [0.02, 4.39, 11.31], [-1.25, 6.59, 11.32], [3.8, 2.19, 11.29], [2.52, 4.39, 11.27], [1.24, 6.56, 11.18], [6.3, 2.22, 11.19], [5.04, 4.41, 11.28], [3.77, 6.57, 11.16], [-1.27, 2.26, 11.19], [-2.55, 4.39, 11.31], [-3.75, 6.56, 11.19], [2.54, 8.62, 11.33]], "top_of_the_easiest_route_A": [[5.48, 3.16, 21.19], [3.37, 5.35, 21.19], [2.53, 2.42, 21.19], [1.27, 7.54, 21.16], [0.42, 4.62, 21.19], [-0.42, 1.7, 21.16], [-1.68, 6.8, 21.19], [-2.52, 3.89, 21.19], [-4.64, 6.07, 21.16], [-0.42, 8.02, 21.77], [3.8, 3.64, 21.85], [-3.37, 7.29, 21.77], [1.68, 5.84, 21.77], [0.85, 2.91, 21.77], [2.53, 8.75, 21.7], [-1.26, 5.1, 21.88], [-2.1, 2.18, 21.77], [4.64, 6.56, 21.77], [5.02, 4.36, 23.67], [3.93, 6.62, 23.66], [2.53, 8.75, 23.65], [-1.42, 2.16, 23.68], [-2.51, 4.45, 23.75], [-3.72, 6.71, 23.68], [1.15, 2.27, 23.66], [-0.07, 4.35, 23.75], [-1.2, 6.51, 23.75], [3.81, 2.22, 23.67], [2.56, 4.34, 23.67], [1.36, 6.43, 23.68], [6.31, 2.04, 23.66], [-0.37, 7.94, 13.58], [3.79, 3.56, 13.67], [2.96, 0.62, 13.62], [1.68, 5.79, 13.58], [0.81, 2.83, 13.58], [2.55, 8.65, 13.62], [-1.25, 5.04, 13.58], [6.75, 4.3, 13.58], [-4.18, 4.3, 13.62], [5.48, 3.08, 14.23], [3.36, 5.27, 14.21], [2.51, 2.34, 14.22], [1.28, 7.47, 14.29], [0.44, 4.55, 14.23], [-0.42, 1.61, 14.25], [-1.66, 6.75, 14.25], [-2.5, 3.82, 14.27], [-4.62, 5.99, 14.29], [5.49, 3.1, 16.15], [3.37, 5.3, 16.14], [2.52, 2.37, 16.14], [1.27, 7.49, 16.18], [0.43, 4.57, 16.14], [-0.42, 1.64, 16.16], [-1.67, 6.76, 16.15], [-2.52, 3.84, 16.16], [-4.63, 6.02, 16.18], [-0.42, 7.98, 16.77], [3.8, 3.59, 16.74], [-3.36, 7.25, 16.77], [1.7, 5.78, 16.77], [0.85, 2.87, 16.76], [2.54, 8.7, 16.78], [-1.25, 5.06, 16.76], [6.74, 4.32, 16.77], [4.64, 6.5, 16.77], [-0.42, 8.0, 18.67], [3.8, 3.62, 18.65], [-3.36, 7.27, 18.67], [1.69, 5.8, 18.67], [0.85, 2.89, 18.66], [2.53, 8.73, 18.67], [-1.26, 5.08, 18.66], [6.75, 4.35, 18.67], [4.64, 6.53, 18.67], [5.47, 3.14, 19.28], [3.38, 5.31, 19.28], [2.54, 2.41, 19.28], [1.27, 7.51, 19.26], [0.42, 4.59, 19.28], [-0.42, 1.68, 19.26], [-1.68, 6.78, 19.29], [-2.52, 3.87, 19.28], [-4.62, 6.05, 19.26], [6.3, 3.66, 0.89], [5.07, 5.88, 0.9], [-5.05, 5.91, 0.86], [-0.03, 1.51, 0.86], [-1.28, 3.68, 0.94], [-2.54, 5.91, 0.93], [2.5, 1.55, 0.88], [1.26, 3.72, 0.9], [0.02, 5.89, 0.94], [5.04, 1.5, 0.9], [3.79, 3.7, 0.91], [2.58, 5.9, 0.89], [1.28, 8.06, 0.86], [7.58, 3.02, 2.95], [-2.54, 3.01, 2.98], [-3.81, 5.21, 2.97], [1.25, 0.83, 2.94], [-0.01, 3.02, 2.96], [-1.28, 5.21, 2.98], [-2.55, 7.41, 2.96], [2.52, 3.03, 2.96], [1.27, 5.21, 2.98], [-0.0, 7.4, 2.97], [5.05, 3.02, 2.97], [3.79, 5.21, 2.98], [2.53, 7.4, 2.96], [-2.55, 4.53, 5.03], [-3.82, 6.72, 5.01], [1.25, 2.34, 5.01], [-0.02, 4.53, 5.02], [-1.29, 6.73, 5.03], [3.78, 2.35, 5.02], [2.52, 4.53, 5.04], [1.26, 6.72, 5.04], [6.32, 2.34, 5.04], [5.05, 4.53, 5.04], [3.78, 6.71, 5.05], [2.52, 8.91, 5.01], [-1.28, 2.34, 5.03], [-1.29, 3.86, 7.09], [-2.57, 6.02, 7.08], [2.52, 1.66, 7.05], [1.23, 3.86, 7.06], [-0.05, 6.07, 7.07], [5.04, 1.69, 7.1], [3.79, 3.86, 7.1], [2.53, 6.01, 7.16], [1.27, 8.22, 7.1], [6.3, 3.86, 7.12], [5.02, 6.02, 7.14], [-5.08, 6.02, 7.09], [-0.02, 1.66, 7.06], [-0.01, 3.19, 9.13], [-1.31, 5.37, 9.16], [-2.52, 7.53, 9.09], [2.5, 3.17, 9.04], [1.12, 5.39, 9.09], [-0.02, 7.61, 9.17], [5.01, 3.23, 9.2], [3.12, 5.28, 10.24], [2.52, 7.52, 9.18], [7.57, 3.2, 9.14], [-2.53, 3.19, 9.15], [-3.84, 5.3, 9.17], [1.26, 0.97, 9.09], [1.34, 2.6, 11.14], [0.13, 4.78, 11.28], [-1.15, 6.93, 11.27], [1.33, 7.0, 11.3], [6.37, 2.62, 11.27], [5.28, 4.98, 11.35], [3.86, 7.2, 11.38], [2.57, 9.24, 11.18], [-1.14, 2.66, 11.26], [-2.47, 4.88, 11.29], [-3.71, 7.02, 11.14], [3.7, 3.32, 11.33]]}, "notes_on_the_results": {"doubts": ["For S in place of Cu, with one Cu vacancy, at the interface: at its highest point in either direction the two sides have sheared by 0.4 Å, which one defect couldn't do to a wide interface, so that barrier may depend on the cell's width."]}, "run_times": ["search for forms and paths on the learned potential PET-MAD, 26 runs (107 to 164 atoms): 2 to 5,277 s each on 8 vCPUs (AMD EPYC, Intel Xeon).", "search for forms and paths on the learned potential PET-MAD, 2 runs (162 to 164 atoms): 2,022 to 4,058 s each on 16 vCPUs (AMD EPYC).", "force constants on the learned potential PET-MAD, from which DFT's optimiser starts, 17 runs (162 to 164 atoms): 44 to 313 s each on 8 vCPUs (AMD EPYC, Intel Xeon).", "r²SCAN relaxations of forms, paths and saddles in our DFT code, 27 runs (162 to 164 atoms): 10 to 127 s each on one H100.", "r²SCAN single point, with a search for lower electronic states, in our DFT code, 22 runs (107 to 164 atoms): 39 to 59 s each on one H100.", "PBEsol stresses of the perfect crystal, for its lattice, in our DFT code (1 atoms): 4 s on 16 vCPUs (AMD EPYC).", "PBEsol single point, with a search for lower electronic states, in our DFT code, 11 runs (107 to 164 atoms): 26 to 51 s each on one H100.", "RPBE stresses of the perfect crystal, for its lattice, in our DFT code (1 atoms): 5 s on 16 vCPUs (AMD EPYC).", "RPBE single point, with a search for lower electronic states, in our DFT code, 11 runs (107 to 164 atoms): 26 to 36 s each on one H100.", "r²SCAN single point, with a search for lower electronic states, in our DFT code (163 atoms): 42 s on one H200.", "PBEsol single point, with a search for lower electronic states, in our DFT code (163 atoms): 27 s on one H200.", "RPBE single point, with a search for lower electronic states, in our DFT code (163 atoms): 27 s on one H200.", "r²SCAN relaxations of forms, paths and saddles in our DFT code, 4 runs (107 to 108 atoms): 167 to 876 s each on 8 vCPUs (AMD EPYC, Intel Xeon)."]}